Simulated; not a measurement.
{"material": "amorphous Si₉₂Ti₈ oxide", "family": "silicate, aluminate and oxynitride glasses", "design": {"Al": 0, "Mg": 0, "Sr": 0, "La": 0, "Y": 0, "Sc": 0, "Ta": 0, "Ti": 8, "nitrogen": 0}, "nominal_atomic_percent": {"Si": 30.67, "Ti": 2.67, "O": 66.67}, "method": "One small cell of this glass, which a learned potential quenched from the melt. r²SCAN in the DFT code relaxed the atoms without spin, in a cell whose volume the potential had set, and HSE06 was run on the result. A gap lies between a cell's highest filled and lowest empty levels at Γ, so tail and defect states count. The formation energy is from the elements' crystals and O₂ and N₂ molecules, with no correction. The quench is many orders of magnitude faster than any real melt's, and the glass has no hydrogen or pores, so a deposited film may be denser or lighter. This composition may crystallise or unmix when it is really melted.", "check_against_measurements": "None of these values has been checked against measurements.", "atoms_in_the_cell": {"O": 54, "Si": 24, "Ti": 3}, "shows_crystalline_order": false, "formation_energy_ev_per_atom": -2.933, "r2scan_gap_ev": 4.355, "hse06_gap_ev": 5.707, "relaxation": {"converged": true, "steps": 6, "energy_change_ev": -0.101, "largest_force_left_ev_per_angstrom": 0.04}, "structure_from_the_learned_potential": {"cubic_cell_side_angstrom": 10.771, "positions_angstrom": {"O": [[2.068, 2.576, 6.729], [4.616, 6.373, 8.556], [5.592, 8.159, 4.852], [2.825, 8.64, 4.775], [9.321, 10.642, 7.096], [7.67, 9.966, 9.128], [3.221, 2.402, 9.195], [8.315, 10.298, 2.251], [0.812, 5.289, 6.254], [4.793, 6.035, 3.747], [8.567, 4.243, 3.371], [4.063, 8.492, 7.085], [6.511, 4.284, 1.745], [9.729, 5.678, 8.239], [4.588, 3.05, 0.533], [10.241, 2.246, 6.313], [3.63, 6.224, 6.132], [5.87, 7.755, 2.171], [10.537, 9.648, 9.143], [6.442, 1.681, 8.806], [2.061, 9.967, 0.991], [7.533, 6.638, 3.865], [6.122, 4.707, 9.897], [8.965, 1.126, 9.52], [6.808, 0.727, 0.466], [2.343, 1.831, 0.955], [7.202, 6.297, 8.021], [4.14, 0.36, 10.601], [5.694, 10.717, 2.754], [10.766, 9.207, 4.11], [4.806, 1.894, 4.228], [1.287, 0.81, 5.001], [6.36, 3.815, 4.385], [4.559, 5.821, 0.868], [7.804, 3.788, 7.877], [0.418, 0.677, 2.369], [2.074, 6.754, 8.194], [4.091, 8.46, 0.325], [1.149, 0.982, 8.593], [2.12, 5.743, 3.989], [10.267, 5.905, 4.08], [4.528, 10.428, 5.211], [3.057, 0.328, 3.064], [1.246, 9.583, 6.953], [8.505, 5.352, 5.903], [3.751, 3.999, 4.959], [1.061, 3.796, 8.76], [5.444, 3.004, 6.717], [7.384, 1.979, 2.672], [9.122, 0.648, 4.582], [7.605, 1.682, 6.403], [6.302, 7.283, 10.352], [0.837, 3.455, 4.451], [2.476, 9.524, 9.264]], "Si": [[0.786, 5.085, 4.641], [1.201, 10.123, 8.482], [3.612, 1.919, 10.688], [7.043, 0.523, 2.052], [6.088, 6.179, 9.172], [3.573, 5.561, 4.679], [6.807, 2.578, 7.491], [8.34, 5.265, 7.495], [1.95, 0.548, 1.88], [7.356, 0.72, 9.743], [5.18, 7.352, 0.765], [0.945, 2.284, 5.582], [3.243, 9.748, 10.669], [9.199, 10.458, 8.707], [8.687, 5.568, 4.315], [5.413, 4.441, 0.57], [1.851, 2.432, 8.334], [5.096, 3.162, 5.136], [9.074, 1.135, 6.102], [4.517, 0.411, 3.771], [3.554, 6.994, 7.537], [4.276, 8.86, 5.511], [7.172, 3.527, 3.007], [5.99, 7.133, 3.664]], "Ti": [[0.754, 5.446, 8.011], [9.854, 10.519, 3.219], [1.395, 9.738, 5.158]]}}, "structure_relaxed_by_dft": {"cubic_cell_side_angstrom": 10.771, "positions_angstrom": {"O": [[2.103, 2.536, 6.714], [4.621, 6.381, 8.504], [5.547, 8.132, 4.82], [2.791, 8.675, 4.754], [9.384, 10.661, 7.097], [7.682, 9.992, 9.091], [3.215, 2.411, 9.198], [8.32, 10.302, 2.302], [0.848, 5.206, 6.232], [4.78, 6.001, 3.699], [8.567, 4.23, 3.348], [4.053, 8.52, 7.07], [6.491, 4.288, 1.736], [9.753, 5.7, 8.194], [4.594, 3.033, 0.529], [10.275, 2.27, 6.355], [3.619, 6.296, 6.06], [5.865, 7.739, 2.156], [10.524, 9.653, 9.172], [6.456, 1.71, 8.84], [2.063, 9.983, 1.031], [7.512, 6.605, 3.858], [6.093, 4.71, 9.883], [8.978, 1.143, 9.501], [6.841, 0.695, 0.466], [2.316, 1.852, 0.945], [7.215, 6.3, 8.03], [4.105, 0.365, 10.614], [5.679, 10.721, 2.736], [10.695, 9.223, 4.173], [4.867, 1.895, 4.264], [1.259, 0.772, 5.034], [6.37, 3.847, 4.385], [4.541, 5.814, 0.847], [7.84, 3.794, 7.915], [0.423, 0.681, 2.397], [2.075, 6.739, 8.155], [4.083, 8.458, 0.333], [1.155, 0.969, 8.577], [2.108, 5.698, 3.958], [10.257, 5.868, 4.093], [4.541, 10.42, 5.199], [3.079, 0.41, 3.063], [1.239, 9.544, 6.988], [8.475, 5.315, 5.893], [3.775, 4.001, 5.006], [1.067, 3.78, 8.722], [5.489, 3.037, 6.741], [7.356, 1.977, 2.673], [9.145, 0.753, 4.588], [7.629, 1.691, 6.444], [6.277, 7.278, 10.338], [0.848, 3.41, 4.43], [2.455, 9.511, 9.295]], "Si": [[0.78, 5.04, 4.613], [1.183, 10.109, 8.506], [3.588, 1.924, 10.692], [7.049, 0.511, 2.061], [6.078, 6.179, 9.158], [3.564, 5.546, 4.65], [6.839, 2.592, 7.526], [8.351, 5.272, 7.498], [1.95, 0.58, 1.896], [7.386, 0.728, 9.741], [5.166, 7.339, 0.754], [0.955, 2.268, 5.592], [3.224, 9.75, 10.699], [9.215, 10.475, 8.702], [8.669, 5.538, 4.307], [5.396, 4.438, 0.558], [1.86, 2.418, 8.317], [5.131, 3.17, 5.164], [9.106, 1.165, 6.139], [4.53, 0.432, 3.782], [3.542, 7.015, 7.502], [4.252, 8.858, 5.486], [7.157, 3.533, 2.998], [5.972, 7.104, 3.643]], "Ti": [[0.766, 5.419, 7.979], [9.859, 10.566, 3.27], [1.347, 9.72, 5.2]]}}, "run_times": ["a learned potential's quench at 7 K/ps in LAMMPS, 4 melts to a run, 4 runs (399 atoms): 3,193 to 4,071 s each on 4 vCPUs (AMD EPYC, Intel Xeon).", "a learned potential's quench of 6 small cells in LAMMPS (81 atoms): 198 s on 4 vCPUs (Intel Xeon).", "r²SCAN relaxation, 6 runs (81 atoms): 24 to 135 s each on 16 vCPUs (AMD EPYC, Intel Xeon).", "r²SCAN single point, 6 runs (81 atoms): 4 to 68 s each on 16 vCPUs (AMD EPYC, Intel Xeon).", "HSE06 single point, 6 runs (81 atoms): 13 to 21 s each on 16 vCPUs (AMD EPYC)."]}